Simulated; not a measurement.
{"formula": "BiO2", "space_group": "Pnna", "property": "effective masses", "method": {"name": "r²SCAN without spin–orbit coupling or phonons, as the bare bands' conductivity masses, averaged over each edge's carriers at 300 K", "program": "The DFT code and BoltzTraP2 26.3.1", "known_error": "We have no test on bands as narrow as its holes', whose masses depend strongly on the functional, and whose real carriers often hop as small polarons, while in our tests the electrons' masses of 12 semiconductors were 8% off HSE06's."}, "notes": ["A carrier's mass is the harmonic mean over directions.", "The distance to the next band is the least at one k-point, among the states within 0.1 eV of the edge.", "Spin–orbit coupling on its heavy atoms can change the masses markedly.", "Coordinates of k are in the reciprocal axes of the conventional cell.", "The remaining notes are on the crystal's structure and ground state.", "The gap in r²SCAN is typically 20 to 30% too narrow, by our tests."], "structure": {"cell": {"a": 5.805, "b": 12.079, "c": 5.096}, "sites": [["Bi", "4c", 0.25, 0, 0.2237], ["Bi", "4d", 0.6313, 0.25, 0.25], ["O", "8e", 0.0761, 0.0951, 0.9255], ["O", "8e", 0.1283, 0.6792, 0.0047]], "relaxed_in": "r²SCAN", "starting_structure": "a guess, made by putting other elements into another crystal's structure, and relaxing or resizing it with learned potentials"}, "values": {"electron_mass_mₑ": 1.1, "electron_masses_by_direction_mₑ": {"along a": 0.54, "along c": 1.9, "along b": 2.5}, "electron_density_of_states_mass_mₑ": 1.6, "effective_density_of_conduction_states_at_300_K_per_cm3": 5.3e+19, "conduction_bottom_at": "Γ", "distance_to_the_next_conduction_band_eV": 0.03, "hole_mass_mₑ": 6.1, "hole_masses_by_direction_mₑ": {"along a": 3.5, "along b": 9.1, "along c": 10}, "hole_density_of_states_mass_mₑ": 12, "effective_density_of_valence_states_at_300_K_per_cm3": 1.1e+21, "valence_top_at": "zone-boundary point k = (0, 0.5, 0.5)", "distance_to_the_next_valence_band_eV": 0.0}, "ground_state": {"method": "r²SCAN", "program": "dft", "energy_above_hull_meV_per_atom": 1, "magnetic_order": "none"}, "notes_on_the_results": {"notes": ["Two bands meet at the valence top."]}, "run_times": {"this_property": ["r²SCAN single point with band energies, 6 runs (24 atoms, 24 k-points): from 11 s (bands at 36 k-points) to 55 s (bands at 320 k-points) on 16 vCPUs (AMD EPYC), summing to 3.3 min.", "r²SCAN single point with band energies (24 atoms, 24 k-points, bands at 2 k-points): 14 s on 4 vCPUs (AMD EPYC).", "BoltzTraP2, band interpolation and Boltzmann transport (24 atoms, 10 bands, 564 irreducible k-points): 20 s on 4 vCPUs (AMD EPYC).", "Together these used 56 vCPU-minutes."]}}